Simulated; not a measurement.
{"subject": "Diffusion of B as an interstitial along the (211) twin boundary of CuAl2 (θ phase)", "series": ["Interstitials diffusing along the (211) twin boundary of CuAl2 (θ phase), in which the moving element changes", "Diffusion of B as an interstitial along grain boundaries of CuAl2 (θ phase), in which the boundary changes"], "method": "Plane-wave PAW r²SCAN, at a cutoff of 450 eV, with no spin–orbit coupling, zero-point energy, tunnelling or entropy. The periodic cell has 144 sites and one defect, 8.4 Å from its images. Its size is fixed, as are the atoms at its second boundary, 14.1 Å away. The perfect crystal's cell has 96 sites, and meshes that are about as dense. A learned potential proposed the defect's forms and the hops between them, some of several atoms at once, within about 4.5 Å of the boundary. An optimiser of ours then relaxed on r²SCAN's forces the forms that might be lowest, and the forms and saddles of the lowest routes, aiming at 0.03 eV/Å, on 5 k-points and with a Gaussian smearing of 0.25 eV. Those runs had no spin. Hops in which atoms pass from site to site in a ring round the cell, or that take an antisite about half its width from the rest of the defect, were left out. Each relaxed hop was traced from end to end, in steps that move no atom by more than about 1 Å, so a short one may have no points but its ends and its top. No frequencies were calculated. Each energy is a single point on 27 k-points, with a search for lower electronic states, extrapolated from a smearing of 0.15 eV. There the program solves a few k-points and interpolates to the rest, and the search's trials take a coarser mesh. The other methods are such single points on r²SCAN's deciding structures, on 27 k-points, scaled to their own volume of CuAl2: PBEsol (360 eV, lengths × 1.0011) and RPBE (360 eV, lengths × 1.0199). Lengths, charges and moments are r²SCAN's. A route is a chain of hops that carries B on without end, at least partly along the named direction, and its migration barrier is its highest point over that defect's lowest form. Each migration barrier counts from the lowest state in its own cell, so where the boundary binds the mover it can have a higher one than the crystal and still carry more.", "known_errors": "In random cases without a gap, a second search, twice as hard and on another potential, changed the easiest direction's value by 0.03 eV on average (2% of the mean value), and by over 0.1 eV in 4 of 32, and the other direction's by 0.02 eV on average (1% of the mean value), and by over 0.1 eV in 3 of 32. In tests, mostly of metals' grain boundaries, a new search in a cell of about twice the area changed the easiest direction's value by 0.15 eV on average (8% of the mean value), and by over 0.1 eV in 7 of 12, and the other direction's by 0.13 eV on average (6% of the mean value), and by over 0.1 eV in 3 of 11. One ordered boundary or interface at 0 K isn't a real one, which is more disordered and has many routes.", "lab_check": "Too few measurements could be compared to pass or fail our migration barriers in conducting compounds. The mean error of r²SCAN was 1.56 eV for 3 loosely measured activation energies of guests in films of TiN (205% of their size, with all of ours too high). Such measurements disagree widely, and a film may have open gaps between its grains.", "clean_boundary": {"method": "r²SCAN", "crystal": "θ phase", "disorientation_deg": 68.16, "energy_J_m2": 0.283, "excess_volume_A": -0.0, "work_of_separation_J_m2": 2.2, "roomiest_hole_radius_A": 2.11, "roomiest_hole_radius_in_the_bulk_A": 1.85, "repeat_in_coincidence_cells": 1, "found_by": "A search of 873 trials on interatomic potentials, ranked by the learned PET-MAD, varied the grains' slide, the boundary's number of atoms and its repeat, at the crystal's composition. r²SCAN relaxed the lowest candidates, and this is the lowest of those that ended soundly, or the simplest that ties with it."}, "in_the_perfect_crystal": [{"defect": "B as an interstitial", "searched": {"PET-MAD": {"starts": 27, "forms": 2, "paths": 27}, "r²SCAN": {"forms": 2, "paths": 2}}, "forms": [{"form": "A", "B": {"neighbours_A": {"Al": [2.01, 2.11, 2.11, 2.3, 2.38], "Cu": [2.34, 2.34]}, "next_atom_beyond_those_A": 3.34, "Voronoi_volume_A3": 10.2}, "over_the_lowest_form_eV": {"r²SCAN": 0.0}}, {"form": "B", "B": {"neighbours_A": {"Al": [2.07, 2.12, 2.13, 2.43, 2.44], "Cu": [2.44, 2.45, 2.45, 2.46]}, "next_atom_beyond_those_A": 3.75, "Voronoi_volume_A3": 9.9, "Bader_charge_e": -2.58}, "over_the_lowest_form_eV": {"r²SCAN": 0.23}}], "main_hops": [{"hop": 1, "between_forms": ["A", "A"], "atoms_that_move_A": [["B", 1.12]], "B_at_the_top": {"neighbours_A": {"Al": [2.02, 2.02, 2.19, 2.19], "Cu": [2.21]}, "next_atom_beyond_those_A": 2.67, "Voronoi_volume_A3": 10.4}, "top_over_its_two_ends_eV": {"r²SCAN": [0.13, 0.13]}, "top_over_the_lowest_form_eV": {"r²SCAN": 0.13}}, {"hop": 2, "between_forms": ["B", "A"], "atoms_that_move_A": [["B", 1.25]], "B_at_the_top": {"neighbours_A": {"Al": [2.11, 2.11, 2.13, 2.17], "Cu": [2.22, 2.23]}, "next_atom_beyond_those_A": 2.83, "Voronoi_volume_A3": 10.2, "Bader_charge_e": -2.46}, "top_over_its_two_ends_eV": {"r²SCAN": [0.05, 0.28]}, "top_over_the_lowest_form_eV": {"r²SCAN": 0.28}}], "lowest_route_in_any_direction": {"hops_in_a_repeat": 6, "repeat_A": 4.8, "highest_hop": 2, "migration_barrier_eV": {"r²SCAN": 0.28, "PBEsol": 0.27, "RPBE": 0.25}}}], "at_the_boundary": [{"defect": "B as an interstitial", "searched": {"PET-MAD": {"starts": 224, "forms": 44, "paths": 838}, "r²SCAN": {"forms": 7, "paths": 8, "further_tops_looked_at": 16}}, "forms": [{"form": "A", "B": {"height_A": 0.07, "neighbours_A": {"Al": [2.17, 2.2, 2.21, 2.22, 2.25, 2.26], "Cu": [2.28]}, "next_atom_beyond_those_A": 3.1, "Voronoi_volume_A3": 10.2}, "over_the_lowest_form_eV": {"r²SCAN": 0.0}}, {"form": "B", "B": {"height_A": 1.16, "neighbours_A": {"Al": [2.07, 2.13, 2.17, 2.22, 2.23], "Cu": [2.11]}, "next_atom_beyond_those_A": 2.94, "Voronoi_volume_A3": 10.3}, "over_the_lowest_form_eV": {"r²SCAN": 0.43}}, {"form": "C", "B": {"height_A": 0.05, "neighbours_A": {"Al": [2.11, 2.16, 2.2, 2.29, 2.38, 2.4], "Cu": [2.25]}, "next_atom_beyond_those_A": 3.22, "Voronoi_volume_A3": 10.8}, "over_the_lowest_form_eV": {"r²SCAN": 0.74}}, {"form": "D", "B": {"height_A": 2.2, "neighbours_A": {"Al": [2.01, 2.12, 2.14, 2.24, 2.36], "Cu": [2.33, 2.36]}, "next_atom_beyond_those_A": 3.38, "Voronoi_volume_A3": 10.2}, "over_the_lowest_form_eV": {"r²SCAN": 0.84}}, {"form": "E", "B": {"height_A": 0.31, "neighbours_A": {"Al": [2.06, 2.11, 2.11, 2.34, 2.52], "Cu": [2.17, 2.26]}, "next_atom_beyond_those_A": 3.1, "Voronoi_volume_A3": 10.4}, "over_the_lowest_form_eV": {"r²SCAN": 0.94}}, {"form": "F", "B": {"height_A": 2.25, "neighbours_A": {"Al": [2.08, 2.15, 2.17, 2.39, 2.4], "Cu": [2.34, 2.36, 2.42, 2.5]}, "next_atom_beyond_those_A": 3.74, "Voronoi_volume_A3": 9.6, "Bader_charge_e": -2.62}, "over_the_lowest_form_eV": {"r²SCAN": 1.16}}], "main_hops": [{"hop": 1, "between_forms": ["E", "C"], "atoms_that_move_A": [["B", 1.54]], "B_at_the_top": {"height_A": 0.02, "neighbours_A": {"Al": [2.06, 2.08, 2.23, 2.31, 2.41], "Cu": [2.43, 2.56]}, "next_atom_beyond_those_A": 2.97, "Voronoi_volume_A3": 11.1}, "top_over_its_two_ends_eV": {"r²SCAN": [0.19, 0.39]}, "top_over_the_lowest_form_eV": {"r²SCAN": 1.13}}, {"hop": 2, "between_forms": ["F", "D"], "atoms_that_move_A": [["B", 1.21]], "B_at_the_top": {"height_A": 2.35, "neighbours_A": {"Al": [2.13, 2.13, 2.14, 2.14], "Cu": [2.18, 2.22]}, "next_atom_beyond_those_A": 2.78, "Voronoi_volume_A3": 10.2}, "top_over_its_two_ends_eV": {"r²SCAN": [0.09, 0.41]}, "top_over_the_lowest_form_eV": {"r²SCAN": 1.25}}, {"hop": 3, "between_forms": ["E", "F"], "atoms_that_move_A": [["B", 2.15]], "B_at_the_top": {"height_A": 1.55, "neighbours_A": {"Al": [2.05, 2.11, 2.12, 2.22], "Cu": [2.14, 2.24]}, "next_atom_beyond_those_A": 3.0, "Voronoi_volume_A3": 10.4}, "top_over_its_two_ends_eV": {"r²SCAN": [0.39, 0.16]}, "top_over_the_lowest_form_eV": {"r²SCAN": 1.33}}, {"hop": 4, "between_forms": ["B", "C"], "atoms_that_move_A": [["B", 2.61]], "B_at_the_top": {"height_A": 0.26, "neighbours_A": {"Al": [2.09, 2.13, 2.14, 2.21], "Cu": [2.21]}, "next_atom_beyond_those_A": 2.67, "Voronoi_volume_A3": 11.4, "Bader_charge_e": -2.43}, "top_over_its_two_ends_eV": {"r²SCAN": [0.91, 0.6]}, "top_over_the_lowest_form_eV": {"r²SCAN": 1.34}}], "lowest_route_along_[01-1]": {"hops_in_a_repeat": 5, "repeat_A": {"[01-1]": 0.84, "normal to [01-1]": 4.8}, "highest_hop": 4, "migration_barrier_eV": {"r²SCAN": 1.34, "PBEsol": 1.31, "RPBE": 1.16}}, "lowest_route_along_the_normal_to_[01-1]": {"hops_in_a_repeat": 5, "repeat_A": {"[01-1]": 0.84, "normal to [01-1]": 4.8}, "highest_hop": 4, "migration_barrier_eV": {"r²SCAN": 1.34, "PBEsol": 1.31, "RPBE": 1.16}}}], "result": {"in the perfect crystal": {"migration_barrier_eV": {"r²SCAN": 0.28, "PBEsol": 0.27, "RPBE": 0.25}}, "along [01-1]": {"migration_barrier_eV": {"r²SCAN": 1.34, "PBEsol": 1.31, "RPBE": 1.16}}, "along the normal to [01-1]": {"migration_barrier_eV": {"r²SCAN": 1.34, "PBEsol": 1.31, "RPBE": 1.16}}, "segregation_energy_eV_negative_if_bound": {"r²SCAN": -0.62, "PBEsol": -0.64, "RPBE": -0.52}, "easiest_top_over_the_lowest_state_in_the_perfect_crystal_eV": {"r²SCAN": 0.73, "PBEsol": 0.67, "RPBE": 0.63}, "easiest_direction_less_the_perfect_crystal_eV": {"r²SCAN": 1.06, "PBEsol": 1.04, "RPBE": 0.9}, "agreement": "The methods agree on the sign. In r²SCAN, PBEsol and RPBE the migration barrier is higher along the boundary. They span 0.16 eV, or 15% of the largest.", "with_the_segregation_energy_counted": {"about": "That difference plus the segregation energy is the change in the activation energy of the flux that this defect carries, while it's dilute and in equilibrium with the perfect crystal. A strongly bound one soon fills its sites, and then gains less. Another defect may carry more.", "easiest_direction_less_the_perfect_crystal_eV": {"r²SCAN": 0.44, "PBEsol": 0.4, "RPBE": 0.38}, "agreement": "The methods agree on the sign. In r²SCAN, PBEsol and RPBE that flux has a higher activation energy along the boundary. They span 0.06 eV, or 14% of the largest."}, "log10_rates": {"about": "The common logarithm of (kT/h) exp(−E/kT), per second, with that migration barrier as E. The prefactor is assumed, and entropies and correlation are left out, so it may be off by a few powers of ten. It's for a defect that is already there.", "at_100_C": {"easiest direction": {"r²SCAN": -5.2, "PBEsol": -4.8, "RPBE": -2.8, "spread": 2.4}, "perfect crystal": {"r²SCAN": 9.1, "PBEsol": 9.2, "RPBE": 9.5, "spread": 0.4}}, "at_400_C": {"easiest direction": {"r²SCAN": 3.1, "PBEsol": 3.3, "RPBE": 4.5, "spread": 1.4}, "perfect crystal": {"r²SCAN": 11.1, "PBEsol": 11.1, "RPBE": 11.3, "spread": 0.2}}}}, "structures": {"of": "B as an interstitial, at the boundary, relaxed in r²SCAN", "cell_A": [[6.8402, -4.8015, 0.0], [1.689, 9.603, 0.0], [0.0, 0.0, 28.1067]], "boundary_at_z_A": 14.05, "symbols": "Cu Al Al Al Al Cu Cu Al Al Al Al Cu Cu Al Al Al Al Cu Cu Al Al Al Al Cu Cu Al Al Al Al Cu Cu Al Al Al Al Cu Cu Al Al Al Al Cu Cu Al Al Al Al Cu Cu Al Al Al Al Cu Cu Al Al Al Al Cu Cu Al Al Al Al Cu Cu Al Al Al Al Cu Cu Al Al Al Al Cu Cu Al Al Al Al Cu Cu Al Al Al Al Cu Cu Al Al Al Al Cu Cu Al Al Al Al Cu Cu Al Al Al Al Cu Cu Al Al Al Al Cu Cu Al Al Al Al Cu Cu Al Al Al Al Cu Cu Al Al Al Al Cu Cu Al Al Al Al Cu Cu Al Al Al Al Cu B", "lowest_form_A": [[1.46, 2.08, 0.71], [5.3, 4.05, 1.02], [6.82, 1.18, 1.32], [2.38, 4.43, 1.5], [3.8, 1.88, 1.7], [7.63, 3.55, 1.82], [1.59, 2.34, 26.37], [5.43, 0.67, 26.75], [0.71, 0.08, 27.03], [3.82, 3.08, 27.09], [7.02, 2.82, 27.39], [3.09, 0.71, 27.65], [2.31, 6.88, 0.71], [6.14, 8.85, 1.02], [7.67, 5.98, 1.32], [3.22, 9.23, 1.5], [4.64, 6.68, 1.7], [8.48, 8.35, 1.82], [2.43, 7.14, 26.37], [6.27, 5.47, 26.75], [1.55, 4.88, 27.03], [4.67, 7.88, 27.09], [7.87, 7.62, 27.39], [3.93, 5.51, 27.65], [5.32, 0.28, 3.05], [1.44, 2.02, 3.26], [3.84, 4.19, 3.67], [6.15, 2.59, 3.7], [8.48, 4.68, 4.0], [3.8, 1.72, 4.23], [2.28, 3.16, 5.4], [5.29, 0.17, 5.6], [7.63, 2.3, 5.92], [2.3, 0.7, 6.04], [4.64, 2.84, 6.34], [8.48, 4.62, 6.55], [6.13, 1.28, 7.73], [2.26, 3.06, 7.94], [3.78, 0.43, 8.27], [6.96, 3.61, 8.34], [0.78, 0.93, 8.68], [4.62, 2.75, 8.89], [3.09, 4.16, 10.07], [6.11, 1.22, 10.27], [0.76, 3.31, 10.56], [3.12, 1.72, 10.7], [5.44, 3.9, 11.01], [0.73, 0.84, 11.24], [6.91, 2.35, 12.36], [3.07, 4.04, 12.67], [7.74, 4.64, 12.93], [4.63, 1.6, 12.97], [1.44, 1.93, 13.37], [5.41, 4.0, 13.58], [7.19, 2.84, 14.79], [3.27, 0.81, 15.13], [1.78, 3.7, 15.34], [6.23, 0.44, 15.56], [4.81, 2.94, 15.77], [0.97, 1.33, 15.91], [3.27, 4.61, 17.11], [7.13, 2.84, 17.35], [4.73, 0.66, 17.74], [2.42, 2.3, 17.79], [0.08, 0.17, 18.09], [4.77, 3.14, 18.3], [6.26, 1.67, 19.48], [3.26, 4.65, 19.68], [0.92, 2.52, 20.01], [6.25, 4.14, 20.13], [3.91, 1.98, 20.42], [0.06, 0.19, 20.65], [2.41, 3.51, 21.81], [6.26, 1.72, 22.04], [4.76, 4.35, 22.36], [1.58, 1.18, 22.42], [7.75, 3.85, 22.77], [3.92, 2.02, 22.97], [5.4, 0.57, 24.18], [2.42, 3.53, 24.34], [7.74, 1.43, 24.61], [5.37, 3.04, 24.82], [3.08, 0.82, 25.09], [7.75, 3.91, 25.32], [6.17, 5.08, 3.05], [2.29, 6.83, 3.26], [4.69, 8.99, 3.67], [6.99, 7.39, 3.7], [9.32, 9.48, 4.01], [4.64, 6.52, 4.24], [3.13, 7.96, 5.39], [6.13, 4.96, 5.6], [8.48, 7.1, 5.92], [3.14, 5.5, 6.05], [5.49, 7.65, 6.33], [9.32, 9.43, 6.55], [6.97, 6.09, 7.71], [3.11, 7.86, 7.94], [4.63, 5.21, 8.26], [7.81, 8.41, 8.35], [1.62, 5.72, 8.7], [5.46, 7.57, 8.85], [3.95, 8.99, 10.07], [6.93, 6.02, 10.23], [1.6, 8.1, 10.54], [3.93, 6.5, 10.57], [6.3, 8.72, 10.99], [1.63, 5.63, 11.28], [7.72, 7.16, 12.35], [3.95, 9.03, 12.56], [8.55, 9.42, 12.93], [5.46, 6.33, 12.74], [2.32, 6.69, 13.4], [6.15, 8.75, 13.6], [7.97, 7.64, 14.8], [4.14, 5.55, 15.03], [2.67, 8.46, 15.42], [7.1, 5.26, 15.53], [5.63, 7.78, 15.87], [1.78, 6.11, 15.95], [4.09, 9.43, 17.21], [8.0, 7.64, 17.36], [5.58, 5.46, 17.72], [3.24, 7.08, 17.83], [0.95, 4.98, 18.1], [5.6, 7.93, 18.33], [7.12, 6.48, 19.47], [4.1, 9.46, 19.72], [1.75, 7.32, 20.02], [7.1, 8.94, 20.14], [4.75, 6.77, 20.43], [0.92, 4.99, 20.64], [3.25, 8.31, 21.81], [7.1, 6.52, 22.04], [5.6, 9.15, 22.37], [2.43, 5.98, 22.42], [8.6, 8.65, 22.76], [4.76, 6.82, 22.97], [6.25, 5.37, 24.18], [3.26, 8.33, 24.34], [8.58, 6.23, 24.61], [6.22, 7.84, 24.82], [3.92, 5.62, 25.09], [8.6, 8.71, 25.32], [4.27, 7.56, 14.12]], "top_of_the_easiest_route_A": [[1.46, 2.08, 0.71], [5.3, 4.05, 1.02], [6.82, 1.18, 1.32], [2.38, 4.43, 1.5], [3.8, 1.88, 1.7], [7.63, 3.55, 1.82], [1.59, 2.34, 26.37], [5.43, 0.67, 26.75], [0.71, 0.08, 27.03], [3.82, 3.08, 27.09], [7.02, 2.82, 27.39], [3.09, 0.71, 27.65], [2.31, 6.88, 0.71], [6.14, 8.85, 1.02], [7.67, 5.98, 1.32], [3.22, 9.23, 1.5], [4.64, 6.68, 1.7], [8.48, 8.35, 1.82], [2.43, 7.14, 26.37], [6.27, 5.47, 26.75], [1.55, 4.88, 27.03], [4.67, 7.88, 27.09], [7.87, 7.62, 27.39], [3.93, 5.51, 27.65], [5.32, 0.29, 3.06], [1.45, 2.04, 3.26], [3.85, 4.22, 3.67], [6.15, 2.61, 3.7], [8.48, 4.7, 4.0], [3.8, 1.75, 4.24], [2.29, 3.2, 5.39], [5.3, 0.21, 5.61], [7.63, 2.35, 5.92], [2.3, 0.74, 6.04], [4.64, 2.89, 6.35], [8.47, 4.67, 6.54], [6.14, 1.35, 7.73], [2.29, 3.13, 7.95], [3.8, 0.49, 8.26], [6.96, 3.68, 8.34], [0.79, 1.0, 8.64], [4.63, 2.81, 8.9], [3.13, 4.24, 10.11], [6.12, 1.29, 10.27], [0.78, 3.39, 10.52], [3.17, 1.77, 10.76], [5.47, 4.0, 11.02], [0.78, 0.92, 11.17], [6.97, 2.49, 12.31], [3.1, 4.09, 12.7], [7.85, 4.75, 12.97], [4.75, 1.81, 13.08], [1.55, 1.91, 13.31], [5.46, 4.17, 13.58], [7.07, 2.76, 14.77], [3.49, 1.01, 15.36], [1.74, 3.66, 15.33], [6.2, 0.4, 15.58], [4.85, 3.15, 15.81], [0.96, 1.26, 15.81], [3.22, 4.56, 17.14], [7.1, 2.78, 17.37], [4.73, 0.6, 17.79], [2.38, 2.25, 17.77], [0.07, 0.12, 18.09], [4.74, 3.09, 18.33], [6.26, 1.62, 19.49], [3.26, 4.62, 19.7], [0.91, 2.46, 20.0], [6.24, 4.09, 20.14], [3.91, 1.93, 20.43], [0.07, 0.14, 20.64], [2.41, 3.46, 21.8], [6.26, 1.68, 22.04], [4.75, 4.32, 22.37], [1.58, 1.14, 22.42], [7.74, 3.81, 22.77], [3.92, 1.99, 22.98], [5.4, 0.54, 24.18], [2.42, 3.51, 24.33], [7.74, 1.41, 24.61], [5.38, 3.01, 24.82], [3.08, 0.81, 25.1], [7.75, 3.89, 25.32], [6.17, 5.09, 3.05], [2.3, 6.85, 3.26], [4.69, 9.02, 3.67], [7.0, 7.41, 3.7], [9.32, 9.5, 4.0], [4.64, 6.55, 4.23], [3.13, 8.0, 5.39], [6.13, 5.01, 5.6], [8.49, 7.15, 5.92], [3.14, 5.54, 6.05], [5.49, 7.69, 6.33], [9.33, 9.48, 6.55], [6.97, 6.15, 7.7], [3.11, 7.91, 7.93], [4.63, 5.27, 8.27], [7.8, 8.47, 8.33], [1.64, 5.78, 8.7], [5.46, 7.61, 8.87], [3.98, 9.07, 10.02], [6.96, 6.11, 10.24], [1.64, 8.18, 10.54], [4.0, 6.56, 10.69], [6.32, 8.79, 11.01], [1.62, 5.68, 11.25], [7.82, 7.26, 12.3], [3.9, 8.73, 12.42], [8.56, 9.53, 12.93], [5.58, 6.56, 13.02], [2.26, 6.67, 13.39], [6.14, 8.99, 13.63], [7.89, 7.59, 14.74], [4.07, 5.63, 15.07], [2.43, 8.37, 15.58], [6.98, 5.24, 15.54], [5.55, 7.78, 15.77], [1.73, 6.06, 15.93], [4.07, 9.37, 17.2], [7.94, 7.54, 17.29], [5.56, 5.41, 17.76], [3.26, 7.02, 17.82], [0.9, 4.89, 18.09], [5.6, 7.88, 18.31], [7.12, 6.42, 19.47], [4.1, 9.41, 19.73], [1.76, 7.27, 20.01], [7.09, 8.88, 20.14], [4.76, 6.73, 20.43], [0.91, 4.93, 20.63], [3.25, 8.26, 21.82], [7.1, 6.48, 22.03], [5.6, 9.12, 22.36], [2.43, 5.93, 22.42], [8.59, 8.61, 22.76], [4.76, 6.79, 22.98], [6.25, 5.34, 24.18], [3.26, 8.31, 24.34], [8.59, 6.21, 24.61], [6.22, 7.82, 24.82], [3.92, 5.61, 25.1], [8.6, 8.7, 25.31], [1.94, -0.03, 14.31]]}, "run_times": ["search for forms and paths on the learned potential PET-MAD (145 atoms): 6,161 s on 16 vCPUs (AMD EPYC).", "r²SCAN relaxations of forms, paths and saddles in the DFT code, 10 runs (145 atoms): 8 to 109 s each on one H100.", "force constants on the learned potential PET-MAD, from which DFT's optimiser starts, 6 runs (145 atoms): 52 to 186 s each on 8 vCPUs (AMD EPYC, Intel Xeon).", "search for forms and paths on the learned potential PET-MAD, 9 runs (97 to 145 atoms): 2 to 720 s each on 8 vCPUs (AMD EPYC, Intel Xeon).", "r²SCAN single point, with a search for lower electronic states, in the DFT code, 10 runs (145 atoms): 33 to 53 s each on one H100.", "PBEsol stresses of the perfect crystal, for its lattice, in the DFT code (6 atoms): 51 s on 16 vCPUs (AMD EPYC).", "PBEsol single point, with a search for lower electronic states, in the DFT code, 3 runs (145 atoms): 17 to 21 s each on one H100.", "RPBE stresses of the perfect crystal, for its lattice, in the DFT code (6 atoms): 49 s on 16 vCPUs (AMD EPYC).", "RPBE single point, with a search for lower electronic states, in the DFT code, 3 runs (145 atoms): 19 to 21 s each on one H100.", "r²SCAN single point, with a search for lower electronic states, in the DFT code (144 atoms): 30 s on one H200.", "PBEsol single point, with a search for lower electronic states, in the DFT code (144 atoms): 15 s on one H200.", "RPBE single point, with a search for lower electronic states, in the DFT code (144 atoms): 20 s on one H200.", "r²SCAN relaxations of forms, paths and saddles in the DFT code, 4 runs (97 atoms): 131 to 252 s each on 8 vCPUs (AMD EPYC 9755).", "r²SCAN single point, with a search for lower electronic states, in the DFT code, 5 runs (96 to 97 atoms): 210 to 553 s each on 8 vCPUs (AMD EPYC, AMD EPYC 9755).", "PBEsol single point, with a search for lower electronic states, in the DFT code, 3 runs (96 to 97 atoms): 120 to 167 s each on 8 vCPUs (AMD EPYC, AMD EPYC 9755, Intel Xeon 6975P-C).", "RPBE single point, with a search for lower electronic states, in the DFT code, 3 runs (96 to 97 atoms): 129 to 157 s each on 8 vCPUs (AMD EPYC, AMD EPYC 9755)."]}